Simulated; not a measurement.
{"series": "Thermal ALD from Ir(CH2CHCH2)3 and H2", "what_changes": "the film or its face", "about": "These values are gathered from the members' own records, and the series may have further members that aren't given here. A pair of members is compared in the methods that have both. The methods disagree on it if two put it in opposite orders, each by more than any stated margin, and it's otherwise too close to tell if one is within that margin. Signs are counted likewise. A percentage is null where the mean size is within the margin. Agreement between methods doesn't show that they're right.", "quantities": [{"quantity": "the lowest temperature at which the film grows, limited or not, in K", "methods_and_checks": ["Our own mean-field simulations of thermal ALD on one face of the film, every 25 °C from 50 to 650 °C, with rate constants from plane-wave DFT: rev-vdW-DF2's structures and vibrations, and each functional's single points. Doses are 10 Pa of the precursor for 2 s and 100 Pa of each co-reactant for 10 s. optB88-vdW is close kin to rev-vdW-DF2, and RPBE has no dispersion, which can give a molecule a false barrier to landing. The model has only the film's own surface and buries free carbon only where a quantity says so, so it can miss the decomposition that ends a real window. It assumes that by-products never return, so that an uphill cycle can run, that a dose of Si or B limits itself, and that just one layer of a compound film can react in a cycle, and mixes freely. It also assumes that H and a co-reactant's own species don't crowd the precursor's, though in DFT's layers they do. Many windows rest on that, so a note gives rev-vdW-DF2's value with shared crowding where it differs. Each cycle has its own list of steps, whose choice can change a carbon-bearing precursor's growth hundreds of times, and decide whether there is any. A full layer can jam, since a step's products need their whole size in it, which can give a false lack of growth. Growth can be very sensitive to those sizes: making one residue 7% smaller cut one cycle's a hundredfold, and giving fragments that differ only in H their own sizes, in place of one, moved some onsets by over 200 K, in several functionals alike. Growth counts as the film's where it's near its composition, the precursor doesn't go on depositing with its residues, and no one foreign solid stays favoured, with over one atom a nm² of its foreign elements on the face, through all the doses (in unlimited growth, the precursor's) of the last cycle, or of most of the last ones where they swing. One usually is after some dose, so a real film may be impure. Growth doesn't count as self-limited where a longer dose of the precursor, or of a co-reactant with Al or Zn, was found to raise the deposit steeply, to several layers. All four functionals put every checked deposition from a halide, a carbonyl or RuO4 too far uphill, by about half of its enthalpy's mean size, so a lack of growth, or etching, may be false even where they agree. This model missed our pass mark against published processes (70% of each outcome right, and temperatures within 50 K, better than guessing their median and 75% in order). So did an earlier version, whose cases guided its changes. It ran at its own doses, on flat faces, and is fitted to no case, but wasn't built blind to any. Growth counted, self-limited or not, at any temperature that the paper tried, unless one foreign solid stayed favoured. The figures are rev-vdW-DF2's. Its new cases are too few for a pass. Of 6 processes that grew the metal, it grew it in 3, but all of those are just old cases with one more dose. In 6 that grew an oxide or a nitride, it grew no metal, but nothing else either. For 7 precursors, its temperatures of decomposition were a mean 219 K from the published ones (42% of the absolute temperature; +162 K with its sign), or 120 K (23%; +40 K) if their carbon can become graphite, against 85 K for guessing their median. Many of the published ones are only upper bounds, and one is disputed. On the old cases, which are no test of the changes, it grew the metal in 19 of the 24 that did (RPBE in 4, and rev-vdW-DF2 in 2 if every adsorbate crowds every other), and wrongly in 3 of the 11 that didn't. It was off by 78 K (16%; +58 K) in 18 lowest reported temperatures of growth, against 47 K for guessing, and by 267 K (50%; +255 K) in 8 of decomposition, or 126 K (24%; +37 K) with graphite, against 86 K. Temperatures outside 50 to 650 °C count as those ends, and without graphite 9 of the 15 precursors didn't decompose below 650 °C. Most of the processes that grew the metal burn the ligands of Ru, Rh or Ir, and none confirms the model's growth from a chloride, or of a silicide or an aluminide. The model also missed our pass mark on published processes for Co, Cu, Ni, Pt, W and four nitrides, with no silicide or aluminide among them. They were listed beforehand, but the model was then changed after runs on closely related cycles, and a few weren't calculated. In rev-vdW-DF2 it grew the metal in 13 of 15 that did (7 if every adsorbate crowds every other, and 4 in RPBE), though two of those were only a Cu precursor's own decomposition. The count stayed at 13 until more of nitrogen's steps were added, which made it 14, but that came after these results had been seen, so the gain is no test. It grew the metal in just 2 of 12 more that had been set aside as poorer tests. It grew a conducting nitride in 2 of 10 that did, and only from 450 °C. Of 28 that gave an oxide, another nitride or nothing, it wrongly grew the conductor in 11 (4 with that crowding), and nothing in 14. With O₂ or O₃ as the only co-reactant, all 12 processes of Co, Cu, Ni and W really gave oxides, but it gave the metal in 7. It was off by a mean 122 K (23% of the absolute temperature; +89 K with its sign) in 11 lowest reported temperatures of growth, most of all on the nitrides, against 79 K for guessing their median. In 11 temperatures of decomposition, many only bounds and none on Cu or Ni, it was off by 264 K (51%; +264 K), or 135 K (26%; +84 K) with graphite, against 66 K. Those figures count as 650 °C the 2 that didn't grow below that, and the 7 that didn't decompose (1 with graphite)."], "members": [{"member": "Ir(100)", "note": "None up to 923 K in RPBE. With shared crowding, 598 K. At 350 °C rev-vdW-DF2 favours solid C after Ir(CH2CHCH2)3, by 1.06 eV an atom. The model keeps such atoms on top, for another dose to remove, so a real film may be less pure, or that solid. The precursor's carbon has no sink in the model's main runs, so any that stays shuts the face, and limits the growth by assumption. A lack of deposition by the precursor alone, or a window's upper end, is therefore no sign that it's stable. In the other limit, if its carbon can also become graphite with no barrier, which may be too easy, the precursor alone first goes on depositing at 150 °C in rev-vdW-DF2. Only bare C atoms and chains become graphite, so any other fragments can jam the face, and delay that by over 100 K.", "rev-vdW-DF2": 548.0, "r²SCAN+rVV10": 473.0, "optB88-vdW": 448.0}, {"member": "Ir(111)", "note": "None up to 923 K in rev-vdW-DF2, optB88-vdW and RPBE. The cycles already deposit from 348 K in rev-vdW-DF2 (solid C) and 373 K in optB88-vdW (solid C), and only the favouring of that solid keeps this from counting. How much of it would form wasn't calculated. As the precursor lands, a ligand already lets go of much of its hold on the metal, so its binding includes that, and its first barriers aren't those of the whole molecule. Whether a search finds such a form is partly chance, and can make similar precursors' binding differ by over 2 eV. The precursor's carbon has no sink in the model's main runs, so any that stays shuts the face, and limits the growth by assumption. A lack of deposition by the precursor alone, or a window's upper end, is therefore no sign that it's stable. In the other limit, if its carbon can also become graphite with no barrier, which may be too easy, the precursor alone first goes on depositing at 200 °C in rev-vdW-DF2. Only bare C atoms and chains become graphite, so any other fragments can jam the face, and delay that by over 100 K.", "r²SCAN+rVV10": 373.0}, {"member": "Ir(211)", "note": "Perhaps lower in RPBE. With shared crowding, none. The cycles already deposit from 323 K in rev-vdW-DF2 (solid C), 323 K in r²SCAN+rVV10 (solid C) and 323 K in optB88-vdW (solid C), and only the favouring of that solid keeps this from counting. How much of it would form wasn't calculated. At 300 °C rev-vdW-DF2 favours solid C after Ir(CH2CHCH2)3, by 1.25 eV an atom. The model keeps such atoms on top, for another dose to remove, so a real film may be less pure, or that solid. In the model all sites are alike, and each fragment and top has the best place that was found, so on this face every site can act as the step's edge, and the terraces have no paths of their own. As the precursor lands, a ligand already lets go of much of its hold on the metal, so its binding includes that, and its first barriers aren't those of the whole molecule. Whether a search finds such a form is partly chance, and can make similar precursors' binding differ by over 2 eV. The precursor's carbon has no sink in the model's main runs, so any that stays shuts the face, and limits the growth by assumption. A lack of deposition by the precursor alone, or a window's upper end, is therefore no sign that it's stable. In the other limit, if its carbon can also become graphite with no barrier, which may be too easy, the precursor alone first goes on depositing at 50 °C in rev-vdW-DF2. Only bare C atoms and chains become graphite, so any other fragments can jam the face, and delay that by over 100 K. Growth counts as self-limited at 300 °C in rev-vdW-DF2; 350 °C in r²SCAN+rVV10; 300 °C in optB88-vdW, though it's unlimited at a lower temperature. Only thresholds tell the two apart, so it may still rise in step with the dose.", "rev-vdW-DF2": 573.0, "r²SCAN+rVV10": 623.0, "optB88-vdW": 373.0, "RPBE": 323.0}], "agreement": {"margin": 25.0, "all methods but RPBE": {"on_each_member's_sign": {"agree": 2, "disagree": 0}, "on_each_pair's_order": {"agree": 0, "disagree": 1}}, "all methods": {"on_each_member's_sign": {"agree": 2, "disagree": 0}, "on_each_pair's_order": {"agree": 0, "disagree": 1}}, "rev-vdW-DF2 against r²SCAN+rVV10": {"on_each_member's_sign": {"agree": 2, "disagree": 0}, "on_each_pair's_order": {"agree": 0, "disagree": 0, "too_close_to_tell": 1}, "mean_difference": 12.5, "mean_absolute_difference_as_percent_of_the_mean_size": 11.4, "mean_absolute_difference_in_changes_between_members_as_percent_of_their_mean_size": 83.3}, "optB88-vdW against r²SCAN+rVV10": {"on_each_member's_sign": {"agree": 2, "disagree": 0}, "on_each_pair's_order": {"agree": 0, "disagree": 1}, "mean_difference": -138.0, "mean_absolute_difference_as_percent_of_the_mean_size": 25.1, "mean_absolute_difference_in_changes_between_members_as_percent_of_their_mean_size": 150.0}}}, {"quantity": "the lowest temperature at which the precursor by itself goes on depositing its metal, or a carbide, nitride, oxide or phosphide of it, in K", "methods_and_checks": ["Our own mean-field simulations of thermal ALD on one face of the film, every 25 °C from 50 to 650 °C, with rate constants from plane-wave DFT: rev-vdW-DF2's structures and vibrations, and each functional's single points. Doses are 10 Pa of the precursor for 2 s and 100 Pa of each co-reactant for 10 s. optB88-vdW is close kin to rev-vdW-DF2, and RPBE has no dispersion, which can give a molecule a false barrier to landing. The model has only the film's own surface and buries free carbon only where a quantity says so, so it can miss the decomposition that ends a real window. It assumes that by-products never return, so that an uphill cycle can run, that a dose of Si or B limits itself, and that just one layer of a compound film can react in a cycle, and mixes freely. It also assumes that H and a co-reactant's own species don't crowd the precursor's, though in DFT's layers they do. Many windows rest on that, so a note gives rev-vdW-DF2's value with shared crowding where it differs. Each cycle has its own list of steps, whose choice can change a carbon-bearing precursor's growth hundreds of times, and decide whether there is any. A full layer can jam, since a step's products need their whole size in it, which can give a false lack of growth. Growth can be very sensitive to those sizes: making one residue 7% smaller cut one cycle's a hundredfold, and giving fragments that differ only in H their own sizes, in place of one, moved some onsets by over 200 K, in several functionals alike. Growth counts as the film's where it's near its composition, the precursor doesn't go on depositing with its residues, and no one foreign solid stays favoured, with over one atom a nm² of its foreign elements on the face, through all the doses (in unlimited growth, the precursor's) of the last cycle, or of most of the last ones where they swing. One usually is after some dose, so a real film may be impure. Growth doesn't count as self-limited where a longer dose of the precursor, or of a co-reactant with Al or Zn, was found to raise the deposit steeply, to several layers. All four functionals put every checked deposition from a halide, a carbonyl or RuO4 too far uphill, by about half of its enthalpy's mean size, so a lack of growth, or etching, may be false even where they agree. This model missed our pass mark against published processes (70% of each outcome right, and temperatures within 50 K, better than guessing their median and 75% in order). So did an earlier version, whose cases guided its changes. It ran at its own doses, on flat faces, and is fitted to no case, but wasn't built blind to any. Growth counted, self-limited or not, at any temperature that the paper tried, unless one foreign solid stayed favoured. The figures are rev-vdW-DF2's. Its new cases are too few for a pass. Of 6 processes that grew the metal, it grew it in 3, but all of those are just old cases with one more dose. In 6 that grew an oxide or a nitride, it grew no metal, but nothing else either. For 7 precursors, its temperatures of decomposition were a mean 219 K from the published ones (42% of the absolute temperature; +162 K with its sign), or 120 K (23%; +40 K) if their carbon can become graphite, against 85 K for guessing their median. Many of the published ones are only upper bounds, and one is disputed. On the old cases, which are no test of the changes, it grew the metal in 19 of the 24 that did (RPBE in 4, and rev-vdW-DF2 in 2 if every adsorbate crowds every other), and wrongly in 3 of the 11 that didn't. It was off by 78 K (16%; +58 K) in 18 lowest reported temperatures of growth, against 47 K for guessing, and by 267 K (50%; +255 K) in 8 of decomposition, or 126 K (24%; +37 K) with graphite, against 86 K. Temperatures outside 50 to 650 °C count as those ends, and without graphite 9 of the 15 precursors didn't decompose below 650 °C. Most of the processes that grew the metal burn the ligands of Ru, Rh or Ir, and none confirms the model's growth from a chloride, or of a silicide or an aluminide. The model also missed our pass mark on published processes for Co, Cu, Ni, Pt, W and four nitrides, with no silicide or aluminide among them. They were listed beforehand, but the model was then changed after runs on closely related cycles, and a few weren't calculated. In rev-vdW-DF2 it grew the metal in 13 of 15 that did (7 if every adsorbate crowds every other, and 4 in RPBE), though two of those were only a Cu precursor's own decomposition. The count stayed at 13 until more of nitrogen's steps were added, which made it 14, but that came after these results had been seen, so the gain is no test. It grew the metal in just 2 of 12 more that had been set aside as poorer tests. It grew a conducting nitride in 2 of 10 that did, and only from 450 °C. Of 28 that gave an oxide, another nitride or nothing, it wrongly grew the conductor in 11 (4 with that crowding), and nothing in 14. With O₂ or O₃ as the only co-reactant, all 12 processes of Co, Cu, Ni and W really gave oxides, but it gave the metal in 7. It was off by a mean 122 K (23% of the absolute temperature; +89 K with its sign) in 11 lowest reported temperatures of growth, most of all on the nitrides, against 79 K for guessing their median. In 11 temperatures of decomposition, many only bounds and none on Cu or Ni, it was off by 264 K (51%; +264 K), or 135 K (26%; +84 K) with graphite, against 66 K. Those figures count as 650 °C the 2 that didn't grow below that, and the 7 that didn't decompose (1 with graphite)."], "members": [{"member": "Ir(100)", "note": "No temperature can be given in rev-vdW-DF2, r²SCAN+rVV10, optB88-vdW and RPBE. The precursor's carbon has no sink in the model's main runs, so any that stays shuts the face, and limits the growth by assumption. A lack of deposition by the precursor alone, or a window's upper end, is therefore no sign that it's stable. In the other limit, if its carbon can also become graphite with no barrier, which may be too easy, the precursor alone first goes on depositing at 150 °C in rev-vdW-DF2. Only bare C atoms and chains become graphite, so any other fragments can jam the face, and delay that by over 100 K."}, {"member": "Ir(111)", "note": "No temperature can be given in RPBE. With shared crowding, 623 K. As the precursor lands, a ligand already lets go of much of its hold on the metal, so its binding includes that, and its first barriers aren't those of the whole molecule. Whether a search finds such a form is partly chance, and can make similar precursors' binding differ by over 2 eV. The precursor's carbon has no sink in the model's main runs, so any that stays shuts the face, and limits the growth by assumption. A lack of deposition by the precursor alone, or a window's upper end, is therefore no sign that it's stable. In the other limit, if its carbon can also become graphite with no barrier, which may be too easy, the precursor alone first goes on depositing at 200 °C in rev-vdW-DF2. Only bare C atoms and chains become graphite, so any other fragments can jam the face, and delay that by over 100 K.", "rev-vdW-DF2": 673.0, "r²SCAN+rVV10": 573.0, "optB88-vdW": 648.0}, {"member": "Ir(211)", "note": "Perhaps lower in rev-vdW-DF2, r²SCAN+rVV10 and optB88-vdW. In the model all sites are alike, and each fragment and top has the best place that was found, so on this face every site can act as the step's edge, and the terraces have no paths of their own. As the precursor lands, a ligand already lets go of much of its hold on the metal, so its binding includes that, and its first barriers aren't those of the whole molecule. Whether a search finds such a form is partly chance, and can make similar precursors' binding differ by over 2 eV. The precursor's carbon has no sink in the model's main runs, so any that stays shuts the face, and limits the growth by assumption. A lack of deposition by the precursor alone, or a window's upper end, is therefore no sign that it's stable. In the other limit, if its carbon can also become graphite with no barrier, which may be too easy, the precursor alone first goes on depositing at 50 °C in rev-vdW-DF2. Only bare C atoms and chains become graphite, so any other fragments can jam the face, and delay that by over 100 K.", "rev-vdW-DF2": 323.0, "r²SCAN+rVV10": 323.0, "optB88-vdW": 323.0, "RPBE": 523.0}], "agreement": {"margin": 25.0, "all methods but RPBE": {"on_each_member's_sign": {"agree": 2, "disagree": 0}, "on_each_pair's_order": {"agree": 1, "disagree": 0}}, "all methods": {"on_each_member's_sign": {"agree": 2, "disagree": 0}, "on_each_pair's_order": {"agree": 1, "disagree": 0}}, "r²SCAN+rVV10 against rev-vdW-DF2": {"on_each_member's_sign": {"agree": 2, "disagree": 0}, "on_each_pair's_order": {"agree": 1, "disagree": 0}, "mean_difference": -50.0, "mean_absolute_difference_as_percent_of_the_mean_size": 10.0, "mean_absolute_difference_in_changes_between_members_as_percent_of_their_mean_size": 28.6}, "optB88-vdW against rev-vdW-DF2": {"on_each_member's_sign": {"agree": 2, "disagree": 0}, "on_each_pair's_order": {"agree": 1, "disagree": 0}, "mean_difference": -12.5, "mean_absolute_difference_as_percent_of_the_mean_size": 2.5, "mean_absolute_difference_in_changes_between_members_as_percent_of_their_mean_size": 7.1}}}, {"quantity": "the lowest temperature at which one dose of the precursor by itself leaves a C atom a nm² in broken ligands, in K", "methods_and_checks": ["Our own mean-field simulations of thermal ALD on one face of the film, every 25 °C from 50 to 650 °C, with rate constants from plane-wave DFT: rev-vdW-DF2's structures and vibrations, and each functional's single points. Doses are 10 Pa of the precursor for 2 s and 100 Pa of each co-reactant for 10 s. optB88-vdW is close kin to rev-vdW-DF2, and RPBE has no dispersion, which can give a molecule a false barrier to landing. The model has only the film's own surface and buries free carbon only where a quantity says so, so it can miss the decomposition that ends a real window. It assumes that by-products never return, so that an uphill cycle can run, that a dose of Si or B limits itself, and that just one layer of a compound film can react in a cycle, and mixes freely. It also assumes that H and a co-reactant's own species don't crowd the precursor's, though in DFT's layers they do. Many windows rest on that, so a note gives rev-vdW-DF2's value with shared crowding where it differs. Each cycle has its own list of steps, whose choice can change a carbon-bearing precursor's growth hundreds of times, and decide whether there is any. A full layer can jam, since a step's products need their whole size in it, which can give a false lack of growth. Growth can be very sensitive to those sizes: making one residue 7% smaller cut one cycle's a hundredfold, and giving fragments that differ only in H their own sizes, in place of one, moved some onsets by over 200 K, in several functionals alike. Growth counts as the film's where it's near its composition, the precursor doesn't go on depositing with its residues, and no one foreign solid stays favoured, with over one atom a nm² of its foreign elements on the face, through all the doses (in unlimited growth, the precursor's) of the last cycle, or of most of the last ones where they swing. One usually is after some dose, so a real film may be impure. Growth doesn't count as self-limited where a longer dose of the precursor, or of a co-reactant with Al or Zn, was found to raise the deposit steeply, to several layers. All four functionals put every checked deposition from a halide, a carbonyl or RuO4 too far uphill, by about half of its enthalpy's mean size, so a lack of growth, or etching, may be false even where they agree. This model missed our pass mark against published processes (70% of each outcome right, and temperatures within 50 K, better than guessing their median and 75% in order). So did an earlier version, whose cases guided its changes. It ran at its own doses, on flat faces, and is fitted to no case, but wasn't built blind to any. Growth counted, self-limited or not, at any temperature that the paper tried, unless one foreign solid stayed favoured. The figures are rev-vdW-DF2's. Its new cases are too few for a pass. Of 6 processes that grew the metal, it grew it in 3, but all of those are just old cases with one more dose. In 6 that grew an oxide or a nitride, it grew no metal, but nothing else either. For 7 precursors, its temperatures of decomposition were a mean 219 K from the published ones (42% of the absolute temperature; +162 K with its sign), or 120 K (23%; +40 K) if their carbon can become graphite, against 85 K for guessing their median. Many of the published ones are only upper bounds, and one is disputed. On the old cases, which are no test of the changes, it grew the metal in 19 of the 24 that did (RPBE in 4, and rev-vdW-DF2 in 2 if every adsorbate crowds every other), and wrongly in 3 of the 11 that didn't. It was off by 78 K (16%; +58 K) in 18 lowest reported temperatures of growth, against 47 K for guessing, and by 267 K (50%; +255 K) in 8 of decomposition, or 126 K (24%; +37 K) with graphite, against 86 K. Temperatures outside 50 to 650 °C count as those ends, and without graphite 9 of the 15 precursors didn't decompose below 650 °C. Most of the processes that grew the metal burn the ligands of Ru, Rh or Ir, and none confirms the model's growth from a chloride, or of a silicide or an aluminide. The model also missed our pass mark on published processes for Co, Cu, Ni, Pt, W and four nitrides, with no silicide or aluminide among them. They were listed beforehand, but the model was then changed after runs on closely related cycles, and a few weren't calculated. In rev-vdW-DF2 it grew the metal in 13 of 15 that did (7 if every adsorbate crowds every other, and 4 in RPBE), though two of those were only a Cu precursor's own decomposition. The count stayed at 13 until more of nitrogen's steps were added, which made it 14, but that came after these results had been seen, so the gain is no test. It grew the metal in just 2 of 12 more that had been set aside as poorer tests. It grew a conducting nitride in 2 of 10 that did, and only from 450 °C. Of 28 that gave an oxide, another nitride or nothing, it wrongly grew the conductor in 11 (4 with that crowding), and nothing in 14. With O₂ or O₃ as the only co-reactant, all 12 processes of Co, Cu, Ni and W really gave oxides, but it gave the metal in 7. It was off by a mean 122 K (23% of the absolute temperature; +89 K with its sign) in 11 lowest reported temperatures of growth, most of all on the nitrides, against 79 K for guessing their median. In 11 temperatures of decomposition, many only bounds and none on Cu or Ni, it was off by 264 K (51%; +264 K), or 135 K (26%; +84 K) with graphite, against 66 K. Those figures count as 650 °C the 2 that didn't grow below that, and the 7 that didn't decompose (1 with graphite)."], "members": [{"member": "Ir(100)", "note": "Perhaps lower in rev-vdW-DF2, r²SCAN+rVV10 and optB88-vdW. The precursor's carbon has no sink in the model's main runs, so any that stays shuts the face, and limits the growth by assumption. A lack of deposition by the precursor alone, or a window's upper end, is therefore no sign that it's stable. In the other limit, if its carbon can also become graphite with no barrier, which may be too easy, the precursor alone first goes on depositing at 150 °C in rev-vdW-DF2. Only bare C atoms and chains become graphite, so any other fragments can jam the face, and delay that by over 100 K.", "rev-vdW-DF2": 323.0, "r²SCAN+rVV10": 323.0, "optB88-vdW": 323.0, "RPBE": 698.0}, {"member": "Ir(111)", "note": "None up to 923 K in RPBE. Perhaps lower in rev-vdW-DF2, r²SCAN+rVV10 and optB88-vdW. As the precursor lands, a ligand already lets go of much of its hold on the metal, so its binding includes that, and its first barriers aren't those of the whole molecule. Whether a search finds such a form is partly chance, and can make similar precursors' binding differ by over 2 eV. The precursor's carbon has no sink in the model's main runs, so any that stays shuts the face, and limits the growth by assumption. A lack of deposition by the precursor alone, or a window's upper end, is therefore no sign that it's stable. In the other limit, if its carbon can also become graphite with no barrier, which may be too easy, the precursor alone first goes on depositing at 200 °C in rev-vdW-DF2. Only bare C atoms and chains become graphite, so any other fragments can jam the face, and delay that by over 100 K.", "rev-vdW-DF2": 323.0, "r²SCAN+rVV10": 323.0, "optB88-vdW": 323.0}, {"member": "Ir(211)", "note": "Perhaps lower in rev-vdW-DF2, r²SCAN+rVV10, optB88-vdW and RPBE. In the model all sites are alike, and each fragment and top has the best place that was found, so on this face every site can act as the step's edge, and the terraces have no paths of their own. As the precursor lands, a ligand already lets go of much of its hold on the metal, so its binding includes that, and its first barriers aren't those of the whole molecule. Whether a search finds such a form is partly chance, and can make similar precursors' binding differ by over 2 eV. The precursor's carbon has no sink in the model's main runs, so any that stays shuts the face, and limits the growth by assumption. A lack of deposition by the precursor alone, or a window's upper end, is therefore no sign that it's stable. In the other limit, if its carbon can also become graphite with no barrier, which may be too easy, the precursor alone first goes on depositing at 50 °C in rev-vdW-DF2. Only bare C atoms and chains become graphite, so any other fragments can jam the face, and delay that by over 100 K.", "rev-vdW-DF2": 323.0, "r²SCAN+rVV10": 323.0, "optB88-vdW": 323.0, "RPBE": 323.0}], "agreement": {"margin": 25.0, "all methods but RPBE": {"on_each_member's_sign": {"agree": 3, "disagree": 0}, "on_each_pair's_order": {"agree": 0, "disagree": 0, "too_close_to_tell": 3}}, "all methods": {"on_each_member's_sign": {"agree": 3, "disagree": 0}, "on_each_pair's_order": {"agree": 0, "disagree": 0, "too_close_to_tell": 3}}, "r²SCAN+rVV10 against rev-vdW-DF2": {"on_each_member's_sign": {"agree": 3, "disagree": 0}, "on_each_pair's_order": {"agree": 0, "disagree": 0, "too_close_to_tell": 3}, "mean_difference": 0.0, "mean_absolute_difference_as_percent_of_the_mean_size": 0.0, "mean_absolute_difference_in_changes_between_members_as_percent_of_their_mean_size": null}, "optB88-vdW against rev-vdW-DF2": {"on_each_member's_sign": {"agree": 3, "disagree": 0}, "on_each_pair's_order": {"agree": 0, "disagree": 0, "too_close_to_tell": 3}, "mean_difference": 0.0, "mean_absolute_difference_as_percent_of_the_mean_size": 0.0, "mean_absolute_difference_in_changes_between_members_as_percent_of_their_mean_size": null}, "RPBE against rev-vdW-DF2": {"on_each_member's_sign": {"agree": 2, "disagree": 0}, "on_each_pair's_order": {"agree": 0, "disagree": 0, "too_close_to_tell": 1}, "mean_difference": 188.0, "mean_absolute_difference_as_percent_of_the_mean_size": 58.0, "mean_absolute_difference_in_changes_between_members_as_percent_of_their_mean_size": null}}}, {"quantity": "the lowest temperature at which the precursor by itself goes on depositing if its carbon can also become graphite with no barrier, in K", "methods_and_checks": ["Our own mean-field simulations of thermal ALD on one face of the film, every 25 °C from 50 to 650 °C, with rate constants from plane-wave DFT: rev-vdW-DF2's structures and vibrations, and each functional's single points. Doses are 10 Pa of the precursor for 2 s and 100 Pa of each co-reactant for 10 s. optB88-vdW is close kin to rev-vdW-DF2, and RPBE has no dispersion, which can give a molecule a false barrier to landing. The model has only the film's own surface and buries free carbon only where a quantity says so, so it can miss the decomposition that ends a real window. It assumes that by-products never return, so that an uphill cycle can run, that a dose of Si or B limits itself, and that just one layer of a compound film can react in a cycle, and mixes freely. It also assumes that H and a co-reactant's own species don't crowd the precursor's, though in DFT's layers they do. Many windows rest on that, so a note gives rev-vdW-DF2's value with shared crowding where it differs. Each cycle has its own list of steps, whose choice can change a carbon-bearing precursor's growth hundreds of times, and decide whether there is any. A full layer can jam, since a step's products need their whole size in it, which can give a false lack of growth. Growth can be very sensitive to those sizes: making one residue 7% smaller cut one cycle's a hundredfold, and giving fragments that differ only in H their own sizes, in place of one, moved some onsets by over 200 K, in several functionals alike. Growth counts as the film's where it's near its composition, the precursor doesn't go on depositing with its residues, and no one foreign solid stays favoured, with over one atom a nm² of its foreign elements on the face, through all the doses (in unlimited growth, the precursor's) of the last cycle, or of most of the last ones where they swing. One usually is after some dose, so a real film may be impure. Growth doesn't count as self-limited where a longer dose of the precursor, or of a co-reactant with Al or Zn, was found to raise the deposit steeply, to several layers. All four functionals put every checked deposition from a halide, a carbonyl or RuO4 too far uphill, by about half of its enthalpy's mean size, so a lack of growth, or etching, may be false even where they agree. This model missed our pass mark against published processes (70% of each outcome right, and temperatures within 50 K, better than guessing their median and 75% in order). So did an earlier version, whose cases guided its changes. It ran at its own doses, on flat faces, and is fitted to no case, but wasn't built blind to any. Growth counted, self-limited or not, at any temperature that the paper tried, unless one foreign solid stayed favoured. The figures are rev-vdW-DF2's. Its new cases are too few for a pass. Of 6 processes that grew the metal, it grew it in 3, but all of those are just old cases with one more dose. In 6 that grew an oxide or a nitride, it grew no metal, but nothing else either. For 7 precursors, its temperatures of decomposition were a mean 219 K from the published ones (42% of the absolute temperature; +162 K with its sign), or 120 K (23%; +40 K) if their carbon can become graphite, against 85 K for guessing their median. Many of the published ones are only upper bounds, and one is disputed. On the old cases, which are no test of the changes, it grew the metal in 19 of the 24 that did (RPBE in 4, and rev-vdW-DF2 in 2 if every adsorbate crowds every other), and wrongly in 3 of the 11 that didn't. It was off by 78 K (16%; +58 K) in 18 lowest reported temperatures of growth, against 47 K for guessing, and by 267 K (50%; +255 K) in 8 of decomposition, or 126 K (24%; +37 K) with graphite, against 86 K. Temperatures outside 50 to 650 °C count as those ends, and without graphite 9 of the 15 precursors didn't decompose below 650 °C. Most of the processes that grew the metal burn the ligands of Ru, Rh or Ir, and none confirms the model's growth from a chloride, or of a silicide or an aluminide. The model also missed our pass mark on published processes for Co, Cu, Ni, Pt, W and four nitrides, with no silicide or aluminide among them. They were listed beforehand, but the model was then changed after runs on closely related cycles, and a few weren't calculated. In rev-vdW-DF2 it grew the metal in 13 of 15 that did (7 if every adsorbate crowds every other, and 4 in RPBE), though two of those were only a Cu precursor's own decomposition. The count stayed at 13 until more of nitrogen's steps were added, which made it 14, but that came after these results had been seen, so the gain is no test. It grew the metal in just 2 of 12 more that had been set aside as poorer tests. It grew a conducting nitride in 2 of 10 that did, and only from 450 °C. Of 28 that gave an oxide, another nitride or nothing, it wrongly grew the conductor in 11 (4 with that crowding), and nothing in 14. With O₂ or O₃ as the only co-reactant, all 12 processes of Co, Cu, Ni and W really gave oxides, but it gave the metal in 7. It was off by a mean 122 K (23% of the absolute temperature; +89 K with its sign) in 11 lowest reported temperatures of growth, most of all on the nitrides, against 79 K for guessing their median. In 11 temperatures of decomposition, many only bounds and none on Cu or Ni, it was off by 264 K (51%; +264 K), or 135 K (26%; +84 K) with graphite, against 66 K. Those figures count as 650 °C the 2 that didn't grow below that, and the 7 that didn't decompose (1 with graphite)."], "members": [{"member": "Ir(100)", "note": "No temperature can be given in RPBE. With shared crowding, 473 K. The precursor's carbon has no sink in the model's main runs, so any that stays shuts the face, and limits the growth by assumption. A lack of deposition by the precursor alone, or a window's upper end, is therefore no sign that it's stable. In the other limit, if its carbon can also become graphite with no barrier, which may be too easy, the precursor alone first goes on depositing at 150 °C in rev-vdW-DF2. Only bare C atoms and chains become graphite, so any other fragments can jam the face, and delay that by over 100 K.", "rev-vdW-DF2": 423.0, "r²SCAN+rVV10": 448.0, "optB88-vdW": 423.0}, {"member": "Ir(111)", "note": "No temperature can be given in RPBE. As the precursor lands, a ligand already lets go of much of its hold on the metal, so its binding includes that, and its first barriers aren't those of the whole molecule. Whether a search finds such a form is partly chance, and can make similar precursors' binding differ by over 2 eV. The precursor's carbon has no sink in the model's main runs, so any that stays shuts the face, and limits the growth by assumption. A lack of deposition by the precursor alone, or a window's upper end, is therefore no sign that it's stable. In the other limit, if its carbon can also become graphite with no barrier, which may be too easy, the precursor alone first goes on depositing at 200 °C in rev-vdW-DF2. Only bare C atoms and chains become graphite, so any other fragments can jam the face, and delay that by over 100 K.", "rev-vdW-DF2": 473.0, "r²SCAN+rVV10": 523.0, "optB88-vdW": 473.0}, {"member": "Ir(211)", "note": "Perhaps lower in rev-vdW-DF2, r²SCAN+rVV10 and optB88-vdW. In the model all sites are alike, and each fragment and top has the best place that was found, so on this face every site can act as the step's edge, and the terraces have no paths of their own. As the precursor lands, a ligand already lets go of much of its hold on the metal, so its binding includes that, and its first barriers aren't those of the whole molecule. Whether a search finds such a form is partly chance, and can make similar precursors' binding differ by over 2 eV. The precursor's carbon has no sink in the model's main runs, so any that stays shuts the face, and limits the growth by assumption. A lack of deposition by the precursor alone, or a window's upper end, is therefore no sign that it's stable. In the other limit, if its carbon can also become graphite with no barrier, which may be too easy, the precursor alone first goes on depositing at 50 °C in rev-vdW-DF2. Only bare C atoms and chains become graphite, so any other fragments can jam the face, and delay that by over 100 K.", "rev-vdW-DF2": 323.0, "r²SCAN+rVV10": 323.0, "optB88-vdW": 323.0, "RPBE": 523.0}], "agreement": {"margin": 25.0, "all methods but RPBE": {"on_each_member's_sign": {"agree": 3, "disagree": 0}, "on_each_pair's_order": {"agree": 3, "disagree": 0}}, "all methods": {"on_each_member's_sign": {"agree": 3, "disagree": 0}, "on_each_pair's_order": {"agree": 3, "disagree": 0}}, "r²SCAN+rVV10 against rev-vdW-DF2": {"on_each_member's_sign": {"agree": 3, "disagree": 0}, "on_each_pair's_order": {"agree": 3, "disagree": 0}, "mean_difference": 25.0, "mean_absolute_difference_as_percent_of_the_mean_size": 6.2, "mean_absolute_difference_in_changes_between_members_as_percent_of_their_mean_size": 33.3}, "optB88-vdW against rev-vdW-DF2": {"on_each_member's_sign": {"agree": 3, "disagree": 0}, "on_each_pair's_order": {"agree": 3, "disagree": 0}, "mean_difference": 0.0, "mean_absolute_difference_as_percent_of_the_mean_size": 0.0, "mean_absolute_difference_in_changes_between_members_as_percent_of_their_mean_size": 0.0}}}, {"quantity": "the width of the film's window of self-limited growth up to 400 °C, in K (25 for each temperature in it)", "methods_and_checks": ["Our own mean-field simulations of thermal ALD on one face of the film, every 25 °C from 50 to 650 °C, with rate constants from plane-wave DFT: rev-vdW-DF2's structures and vibrations, and each functional's single points. Doses are 10 Pa of the precursor for 2 s and 100 Pa of each co-reactant for 10 s. optB88-vdW is close kin to rev-vdW-DF2, and RPBE has no dispersion, which can give a molecule a false barrier to landing. The model has only the film's own surface and buries free carbon only where a quantity says so, so it can miss the decomposition that ends a real window. It assumes that by-products never return, so that an uphill cycle can run, that a dose of Si or B limits itself, and that just one layer of a compound film can react in a cycle, and mixes freely. It also assumes that H and a co-reactant's own species don't crowd the precursor's, though in DFT's layers they do. Many windows rest on that, so a note gives rev-vdW-DF2's value with shared crowding where it differs. Each cycle has its own list of steps, whose choice can change a carbon-bearing precursor's growth hundreds of times, and decide whether there is any. A full layer can jam, since a step's products need their whole size in it, which can give a false lack of growth. Growth can be very sensitive to those sizes: making one residue 7% smaller cut one cycle's a hundredfold, and giving fragments that differ only in H their own sizes, in place of one, moved some onsets by over 200 K, in several functionals alike. Growth counts as the film's where it's near its composition, the precursor doesn't go on depositing with its residues, and no one foreign solid stays favoured, with over one atom a nm² of its foreign elements on the face, through all the doses (in unlimited growth, the precursor's) of the last cycle, or of most of the last ones where they swing. One usually is after some dose, so a real film may be impure. Growth doesn't count as self-limited where a longer dose of the precursor, or of a co-reactant with Al or Zn, was found to raise the deposit steeply, to several layers. All four functionals put every checked deposition from a halide, a carbonyl or RuO4 too far uphill, by about half of its enthalpy's mean size, so a lack of growth, or etching, may be false even where they agree. This model missed our pass mark against published processes (70% of each outcome right, and temperatures within 50 K, better than guessing their median and 75% in order). So did an earlier version, whose cases guided its changes. It ran at its own doses, on flat faces, and is fitted to no case, but wasn't built blind to any. Growth counted, self-limited or not, at any temperature that the paper tried, unless one foreign solid stayed favoured. The figures are rev-vdW-DF2's. Its new cases are too few for a pass. Of 6 processes that grew the metal, it grew it in 3, but all of those are just old cases with one more dose. In 6 that grew an oxide or a nitride, it grew no metal, but nothing else either. For 7 precursors, its temperatures of decomposition were a mean 219 K from the published ones (42% of the absolute temperature; +162 K with its sign), or 120 K (23%; +40 K) if their carbon can become graphite, against 85 K for guessing their median. Many of the published ones are only upper bounds, and one is disputed. On the old cases, which are no test of the changes, it grew the metal in 19 of the 24 that did (RPBE in 4, and rev-vdW-DF2 in 2 if every adsorbate crowds every other), and wrongly in 3 of the 11 that didn't. It was off by 78 K (16%; +58 K) in 18 lowest reported temperatures of growth, against 47 K for guessing, and by 267 K (50%; +255 K) in 8 of decomposition, or 126 K (24%; +37 K) with graphite, against 86 K. Temperatures outside 50 to 650 °C count as those ends, and without graphite 9 of the 15 precursors didn't decompose below 650 °C. Most of the processes that grew the metal burn the ligands of Ru, Rh or Ir, and none confirms the model's growth from a chloride, or of a silicide or an aluminide. The model also missed our pass mark on published processes for Co, Cu, Ni, Pt, W and four nitrides, with no silicide or aluminide among them. They were listed beforehand, but the model was then changed after runs on closely related cycles, and a few weren't calculated. In rev-vdW-DF2 it grew the metal in 13 of 15 that did (7 if every adsorbate crowds every other, and 4 in RPBE), though two of those were only a Cu precursor's own decomposition. The count stayed at 13 until more of nitrogen's steps were added, which made it 14, but that came after these results had been seen, so the gain is no test. It grew the metal in just 2 of 12 more that had been set aside as poorer tests. It grew a conducting nitride in 2 of 10 that did, and only from 450 °C. Of 28 that gave an oxide, another nitride or nothing, it wrongly grew the conductor in 11 (4 with that crowding), and nothing in 14. With O₂ or O₃ as the only co-reactant, all 12 processes of Co, Cu, Ni and W really gave oxides, but it gave the metal in 7. It was off by a mean 122 K (23% of the absolute temperature; +89 K with its sign) in 11 lowest reported temperatures of growth, most of all on the nitrides, against 79 K for guessing their median. In 11 temperatures of decomposition, many only bounds and none on Cu or Ni, it was off by 264 K (51%; +264 K), or 135 K (26%; +84 K) with graphite, against 66 K. Those figures count as 650 °C the 2 that didn't grow below that, and the 7 that didn't decompose (1 with graphite)."], "members": [{"member": "Ir(100)", "note": "With shared crowding, 100 K. The precursor's own deposition leaves 0 K of rev-vdW-DF2's window if its carbon can also become graphite with no barrier. At 350 °C rev-vdW-DF2 favours solid C after Ir(CH2CHCH2)3, by 1.06 eV an atom. The model keeps such atoms on top, for another dose to remove, so a real film may be less pure, or that solid. The precursor's carbon has no sink in the model's main runs, so any that stays shuts the face, and limits the growth by assumption. A lack of deposition by the precursor alone, or a window's upper end, is therefore no sign that it's stable. In the other limit, if its carbon can also become graphite with no barrier, which may be too easy, the precursor alone first goes on depositing at 150 °C in rev-vdW-DF2. Only bare C atoms and chains become graphite, so any other fragments can jam the face, and delay that by over 100 K.", "rev-vdW-DF2": 150.0, "r²SCAN+rVV10": 225.0, "optB88-vdW": 250.0, "RPBE": 0.0}, {"member": "Ir(111)", "note": "As the precursor lands, a ligand already lets go of much of its hold on the metal, so its binding includes that, and its first barriers aren't those of the whole molecule. Whether a search finds such a form is partly chance, and can make similar precursors' binding differ by over 2 eV. The precursor's carbon has no sink in the model's main runs, so any that stays shuts the face, and limits the growth by assumption. A lack of deposition by the precursor alone, or a window's upper end, is therefore no sign that it's stable. In the other limit, if its carbon can also become graphite with no barrier, which may be too easy, the precursor alone first goes on depositing at 200 °C in rev-vdW-DF2. Only bare C atoms and chains become graphite, so any other fragments can jam the face, and delay that by over 100 K.", "rev-vdW-DF2": 0.0, "r²SCAN+rVV10": 225.0, "optB88-vdW": 0.0, "RPBE": 0.0}, {"member": "Ir(211)", "note": "With shared crowding, 0 K. The precursor's own deposition leaves 0 K of rev-vdW-DF2's window if its carbon can also become graphite with no barrier. At 300 °C rev-vdW-DF2 favours solid C after Ir(CH2CHCH2)3, by 1.25 eV an atom. The model keeps such atoms on top, for another dose to remove, so a real film may be less pure, or that solid. In the model all sites are alike, and each fragment and top has the best place that was found, so on this face every site can act as the step's edge, and the terraces have no paths of their own. As the precursor lands, a ligand already lets go of much of its hold on the metal, so its binding includes that, and its first barriers aren't those of the whole molecule. Whether a search finds such a form is partly chance, and can make similar precursors' binding differ by over 2 eV. The precursor's carbon has no sink in the model's main runs, so any that stays shuts the face, and limits the growth by assumption. A lack of deposition by the precursor alone, or a window's upper end, is therefore no sign that it's stable. In the other limit, if its carbon can also become graphite with no barrier, which may be too easy, the precursor alone first goes on depositing at 50 °C in rev-vdW-DF2. Only bare C atoms and chains become graphite, so any other fragments can jam the face, and delay that by over 100 K. Growth counts as self-limited at 300 °C in rev-vdW-DF2; 350 °C in r²SCAN+rVV10; 300 °C in optB88-vdW, though it's unlimited at a lower temperature. Only thresholds tell the two apart, so it may still rise in step with the dose.", "rev-vdW-DF2": 25.0, "r²SCAN+rVV10": 25.0, "optB88-vdW": 25.0, "RPBE": 150.0}], "agreement": {"margin": 25.0, "all methods but RPBE": {"on_each_member's_sign": {"agree": 1, "disagree": 0, "too_close_to_tell": 2}, "on_each_pair's_order": {"agree": 1, "disagree": 0, "too_close_to_tell": 2}}, "all methods": {"on_each_member's_sign": {"agree": 0, "disagree": 0, "too_close_to_tell": 3}, "on_each_pair's_order": {"agree": 0, "disagree": 2, "too_close_to_tell": 1}}, "r²SCAN+rVV10 against rev-vdW-DF2": {"on_each_member's_sign": {"agree": 1, "disagree": 0, "too_close_to_tell": 2}, "on_each_pair's_order": {"agree": 1, "disagree": 0, "too_close_to_tell": 2}, "mean_difference": 100.0, "mean_absolute_difference_as_percent_of_the_mean_size": 171.4, "mean_absolute_difference_in_changes_between_members_as_percent_of_their_mean_size": 150.0}, "optB88-vdW against rev-vdW-DF2": {"on_each_member's_sign": {"agree": 1, "disagree": 0, "too_close_to_tell": 2}, "on_each_pair's_order": {"agree": 2, "disagree": 0, "too_close_to_tell": 1}, "mean_difference": 33.3, "mean_absolute_difference_as_percent_of_the_mean_size": 57.1, "mean_absolute_difference_in_changes_between_members_as_percent_of_their_mean_size": 66.7}, "RPBE against rev-vdW-DF2": {"on_each_member's_sign": {"agree": 0, "disagree": 0, "too_close_to_tell": 3}, "on_each_pair's_order": {"agree": 0, "disagree": 1, "too_close_to_tell": 2}, "mean_difference": -8.33, "mean_absolute_difference_as_percent_of_the_mean_size": 157.1, "mean_absolute_difference_in_changes_between_members_as_percent_of_their_mean_size": 183.3}}}]}